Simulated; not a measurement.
{"formula": "Zr4MnGa3", "space_group": "Pmm2", "property": "magnetic ground state among collinear orders", "method": {"name": "r²SCAN", "program": "dft", "known_error": "On metals of V to Ni other than oxides and halides in our tests, it told rightly whether a magnet has a net moment or is an antiferromagnet in 82 of 96, made strong magnets' net moments 14% too large on average, and gave moments to 13 of 22 that have no magnetic order. Its competing phases and elements may have used any of our builds. Put on one zero, their energies agreed within 0.13 meV per atom in nine of ten, but about one magnetic run in fifty ended in another state."}, "notes": ["The moments are spins alone, and a site's is that within a sphere whose radius is about 0.4 of its atom's shortest bond.", "A label such as Zr1 counts that element's sites, in the structure's order.", "Plain r²SCAN's moments in the antiferromagnetic metals that we tested were about right where the measured ones are large, but 1 to 2 μB too high where those are about 2 μB or less. Plain r²SCAN also gives moments, small or large, to many metals that have no magnetic order."], "caution": "Some of these results are doubtful; see the notes after them.", "structure": {"cell": {"a": 3.804, "b": 3.905, "c": 10.34}, "sites": [["Zr", "1a", 0, 0, 0], ["Zr", "1b", 0, 0.5, 0.2933], ["Zr", "1c", 0.5, 0, 0.4988], ["Zr", "1d", 0.5, 0.5, 0.7924], ["Mn", "1a", 0, 0, 0.7246], ["Ga", "1b", 0, 0.5, 0.5666], ["Ga", "1c", 0.5, 0, 0.2255], ["Ga", "1d", 0.5, 0.5, 0.0707]], "relaxed_in": "r²SCAN", "starting_structure": "a guess, made by putting other elements into a known structure and scaling its cell"}, "values": {"magnetic_order": "antiferromagnetic", "kind_of_order_is_decided_in_this_method": true, "net_moment_μB_per_formula_unit": 0.0, "site_moments_μB": {"Zr1": [0.15, -0.15], "Zr3": [0.1, -0.1], "Zr4": [0.5, -0.5], "Mn": [3.31, -3.31]}, "list_of_orders": [{"order": "the ground state's order (spins opposed in none of the Mn–Mn pairs at 3.80 Å, none at 3.90 Å and all at 10.35 Å)", "energy_meV_per_magnetic_atom": -10.2}, {"order": "spins opposed in none of the Mn–Mn pairs at 3.80 Å, none at 3.90 Å and half at 10.35 Å", "energy_meV_per_magnetic_atom": -4.9}, {"order": "parallel spins", "energy_meV_per_magnetic_atom": 0}, {"order": "spins opposed in none of the Mn–Mn pairs at 3.80 Å, all at 3.90 Å and none at 10.35 Å", "energy_meV_per_magnetic_atom": 96}, {"order": "spins opposed in all of the Mn–Mn pairs at 3.80 Å, all at 3.90 Å and none at 10.35 Å", "energy_meV_per_magnetic_atom": 109}]}, "ground_state": {"method": "r²SCAN", "program": "dft", "energy_above_hull_meV_per_atom": 57}, "notes_on_the_results": {"notes": ["By their coarse meshes of k-points, the list's energies can be several meV off.", "Spins are parallel out to 8.69 Å, and opposed in all of the Mn–Mn pairs at 10.34 Å and in none at 10.90 Å. The spins form alternating (001) layers, 10.3 Å apart.", "This is the lowest state found from ten collinear starts. The list's distances and energies, per Mn, are from rougher runs with fewer k-points, on the structure relaxed from parallel spins. With the two compared states relaxed and with the full k-points, this state lies 12.6 meV per Mn below parallel spins. The list leaves out further states, from +106 up."]}}